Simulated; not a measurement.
{"property": "nucleation of a metal on a surface: a small cluster, flat against heaped", "metal": "Bi", "atoms": 6, "substrate": "bare TaC(100)", "series": ["Bi clusters on bare TaC(100), by the number of atoms", "Clusters of 6 atoms on bare TaC(100), by the metal", "Clusters of 6 Bi atoms, by the substrate"], "slab": "The slab was cut from the bulk crystal, with 4 atomic layers. The lowest 2 are held at the bulk's places. Its cell has 104 atoms. ", "method": "Plane-wave PAW DFT, with a dipole correction, a 3×3 k-mesh and 0.15 eV of Gaussian smearing, from which the energies are extrapolated to none. r²SCAN+rVV10 (cutoff 450 eV) chose the structures. RPBE (420 eV) and PBEsol (420 eV) relaxed those again wherever they give a value, with no wider search. All are on r²SCAN+rVV10's lattice. In the DFT code each final energy had a search for lower electronic states with collinear spins, which doesn't try every magnetic order. There is no spin–orbit, zero-point or thermal term, and no vibrations were calculated. The free atom is in each method's lowest state, which needn't be the real atom's.", "search": "The learned potentials PET-MAD-S v1.6.0 and PET-OMat-S v1.0.0 (with D3) and a third one relaxed 510 random, grown and altered starts, and any that split or came within 4.3 Å of its periodic image was dropped. r²SCAN+rVV10 at 450 eV on a 2×2 k-mesh shifted off Γ began to relax 21 of their low structures, and went on with 6, of which 2 had the full settings. A potential also chose some of the relaxations' steps, but every structure here ends on DFT's own forces (at most 0.06 eV/Å, or 0.08 in the other relaxed methods).", "definitions": "A cluster is heaped if an atom sits on top of others, or stands over 1.2 Å above one and clearly further from the slab, so an upright one counts. Any other is called flat, and can be tilted, puckered or even three-dimensional. Either may be a saddle. One under which a bond of the slab has parted counts apart, as reacted. Reactions, alloying and defects weren't searched for. But for their difference, the energies are of the lower of flat and heaped, and a positive binding is a gain.", "known_errors": "This method missed our own marks against measurements. In r²SCAN+rVV10, dimers' binding on metals had a median error of 47% (0.09 eV; always guessing the measured median gives 34%), too strong in 6 of 14, with the right sign in 10 of 11 changes over 0.1 eV. Lone atoms' binding, nearly all on metals, had a median error of 26% (0.53 eV; always guessing the measured median gives 15%), too strong in 21 of 26, with the right sign in 48 of 62 changes over 0.1 eV. Whether the flat cluster of six is the lower gave the observed wetting in 50 of 59 pairs, and wrongly said 'wets' in 9 and 'does not wet' in 0, while guessing that metals alone are wetted gets 50. No nitride, silica or passivated face was among these. A search of twice the effort from another seed, on 25 random pairs of this sort, ended over 0.1 eV lower for 8 of 129 structures and as much higher for 1 (by at most 1.2 eV, or 11% of that one's binding against free atoms). It found 6 forms that the first hadn't, and missed 3. With a denser mesh (and a metal one layer thicker) or a wider sheet, the binding per atom of 12 clusters of four against free atoms moved by at most 0.09 eV (2%). Heaped less flat moved by at most 0.11 eV (10% of its mean size), but for one case whose new search missed the lowest heap, by 2.0 eV.", "energies_eV": {"heaped less flat, for the whole cluster (positive if flat is lower)": {"r²SCAN+rVV10": -0.08, "RPBE": -0.29, "PBEsol": -0.35}, "binding per atom, against lone adatoms": {"r²SCAN+rVV10": -0.21, "RPBE": -0.12, "PBEsol": -0.15}, "binding of the last atom, against a lone adatom": {"r²SCAN+rVV10": -0.36, "RPBE": -0.34, "PBEsol": -0.22}, "binding per atom, against free atoms": {"r²SCAN+rVV10": 2.71, "RPBE": 2.15, "PBEsol": 3.07}, "binding against two clusters, of 4 and 2 atoms": {"r²SCAN+rVV10": -0.14, "RPBE": 0.02, "PBEsol": 0.2}, "binding against two clusters, of 3 and 3 atoms": {"r²SCAN+rVV10": 0.15, "RPBE": -0.17, "PBEsol": 0.65}}, "agreement_on_the_sign": {"heaped less flat, for the whole cluster (positive if flat is lower)": "all 3 methods agree", "binding per atom, against lone adatoms": "all 3 methods agree"}, "structures_in_r²SCAN+rVV10": {"surface_cell_ang": [[11.35, 0.0], [0.0, 11.35]], "flat": {"shape": "planar", "raised_atoms": 0, "distances_between_neighbours_ang": [3.04, 3.05, 3.11, 3.12, 3.71], "each_atom's_nearest_in_the_slab_ang": ["C 2.40", "C 3.12, Ta 3.14, Ta 3.22, C 3.28", "Ta 3.11, C 3.24, C 3.29, Ta 3.34", "C 2.42", "Ta 3.05", "C 2.30"], "heights_over_the_clean_slab's_highest_atom_but_H_ang": [2.32, 2.67, 2.74, 2.34, 2.93, 2.18], "largest_move_of_a_slab_atom_but_H_ang": 0.12, "bader_charge_e": -0.25, "atoms'_Hirshfeld_moments_muB": [0.0, 0.0, 0.0, 0.0, 0.0, 0.0], "moment_of_the_cell_muB": 0.0, "work_function_eV": 4.01, "binding_within_the_cluster_lifted_off_and_frozen_eV": 6.76, "binding_of_that_frozen_cluster_to_the_slab_eV": 9.41, "distance_to_its_periodic_image_ang": 4.3, "atoms_from_its_middle_ang": ["Bi -2.32 -2.35 -0.21", "Bi -1.89 1.59 0.14", "Bi 0.76 -2.14 0.20", "Bi -1.99 4.69 -0.19", "Bi 1.06 0.88 0.40", "Bi 4.39 -2.68 -0.35"], "nearest_slab_atoms_ang": ["C 4.46 -2.79 -2.65", "C -2.53 -1.90 -2.56", "C -1.65 5.09 -2.56", "Ta -2.08 -4.13 -2.67", "Ta 1.42 1.16 -2.62", "Ta -3.89 4.62 -2.64", "Ta -0.33 -1.46 -2.63", "C -0.76 0.67 -2.62", "Ta -1.20 2.88 -2.63", "Ta 4.01 -0.55 -2.67", "Ta 2.22 -3.21 -2.61", "Ta -2.96 0.31 -2.61", "C 1.87 -1.02 -2.63", "Ta 6.65 -2.34 -2.69", "C -3.43 2.46 -2.62", "C 0.08 -3.70 -2.62", "Ta 4.88 -5.01 -2.68"]}, "heaped": {"shape": "three-dimensional", "raised_atoms": 1, "distances_between_neighbours_ang": [3.13, 3.14, 3.15, 3.16, 3.33, 3.34, 3.42, 3.56, 3.68, 3.71], "each_atom's_nearest_in_the_slab_ang": ["C 2.67", "C 2.66", "C 2.65", "C 2.68, Ta 3.07, Ta 3.08", "C 4.63", "C 2.32"], "heights_over_the_clean_slab's_highest_atom_but_H_ang": [2.49, 2.49, 2.5, 2.5, 4.51, 2.21], "largest_move_of_a_slab_atom_but_H_ang": 0.23, "bader_charge_e": -0.09, "atoms'_Hirshfeld_moments_muB": [0.0, 0.0, 0.0, 0.0, 0.0, 0.0], "moment_of_the_cell_muB": 0.0, "work_function_eV": 3.88, "binding_within_the_cluster_lifted_off_and_frozen_eV": 8.16, "binding_of_that_frozen_cluster_to_the_slab_eV": 8.1, "distance_to_its_periodic_image_ang": 4.6, "atoms_from_its_middle_ang": ["Bi 2.10 2.16 -0.29", "Bi -1.19 1.58 -0.29", "Bi 2.79 -1.19 -0.29", "Bi -0.47 -1.91 -0.28", "Bi 0.76 0.16 1.72", "Bi -3.99 -0.80 -0.57"], "nearest_slab_atoms_ang": ["C -3.59 -0.73 -2.86", "C 3.41 -1.65 -2.83", "C -1.91 1.91 -2.83", "C 2.53 2.80 -2.85", "C -1.03 -2.52 -2.83", "Ta -5.86 -1.19 -2.92", "Ta 0.34 2.35 -2.84", "Ta 1.22 -2.07 -2.84", "Ta 2.93 0.58 -2.81", "Ta -1.37 -0.29 -2.74", "Ta -4.08 1.49 -2.91", "Ta -3.19 -2.97 -2.91"]}}, "lone_adatom": {"binding_against_the_free_atom_eV": {"r²SCAN+rVV10": 2.92, "RPBE": 2.27, "PBEsol": 3.23}, "in_r²SCAN+rVV10": {"each_atom's_nearest_in_the_slab_ang": ["C 2.28"], "heights_over_the_clean_slab's_highest_atom_but_H_ang": [2.14], "largest_move_of_a_slab_atom_but_H_ang": 0.14, "bader_charge_e": -0.11, "atoms'_Hirshfeld_moments_muB": [0.0], "moment_of_the_cell_muB": 0.0, "work_function_eV": 3.71}}, "free_atom's_unpaired_electrons": {"r²SCAN+rVV10": 3.0, "RPBE": 3.0, "PBEsol": 3.0}, "clean_slab_in_r²SCAN+rVV10": {"work_function_eV": 3.57}, "other_runs": "Those of the lone adatom, the clean slab and the other references are in this pair's record of two atoms, and each smaller cluster's in its own.", "run_times": ["relaxations with a learned potential, and not DFT, 5 runs (110 atoms): 1 to 22 s each on one shared H100.", "search for a cluster's structures on the learned potential PET-MAD-S v1.6.0 (110 atoms): 581 s on 8 vCPUs (AMD EPYC).", "search for a cluster's structures on the learned potential PET-OMat-S v1.0.0 (110 atoms): 648 s on 8 vCPUs (AMD EPYC).", "r²SCAN+rVV10 points of a first look at a cluster, in the DFT code, 10 runs (110 atoms): 12 to 16 s each on one H100.", "r²SCAN+rVV10 points of a first look at a cluster (first steps chosen on PET-MAD-S v1.6.0, corrected to them), in the DFT code, 5 runs (110 atoms): 20 to 22 s each on one H100.", "r²SCAN+rVV10 points of a first look at a cluster (first steps chosen on PET-OMat-S v1.0.0, corrected to them), in the DFT code, 6 runs (110 atoms): 18 to 21 s each on one H100.", "r²SCAN+rVV10 points that relax a cluster (first steps chosen on PET-OMat-S v1.0.0, corrected to them), in the DFT code, 3 runs (110 atoms): 21 to 36 s each on one H100.", "r²SCAN+rVV10 points that relax a cluster (first steps chosen on PET-MAD-S v1.6.0, corrected to them), in the DFT code (110 atoms): 24 s on one H100.", "r²SCAN+rVV10 points that relax a cluster, with the search for lower states, in the DFT code (110 atoms): 66 s on one H100.", "r²SCAN+rVV10 points that relax a cluster, with the search for lower states (first steps chosen on PET-MAD-S v1.6.0, corrected to them), in the DFT code (110 atoms): 60 s on one H100.", "RPBE points that relax a cluster, with the search for lower states, in the DFT code (110 atoms): 36 s on one H100.", "PBEsol points that relax a cluster, with the search for lower states, in the DFT code (110 atoms): 37 s on one H100.", "r²SCAN+rVV10 single points of a cluster lifted off its slab, with the search for lower states, in the DFT code, 2 runs (6 atoms): 13 to 16 s each on one H100.", "RPBE points that relax a cluster, with the search for lower states (first steps chosen on PET-MAD-S v1.6.0, corrected to them), in the DFT code (110 atoms): 47 s on one H100.", "PBEsol points that relax a cluster, with the search for lower states (first steps chosen on PET-MAD-S v1.6.0, corrected to them), in the DFT code (110 atoms): 41 s on one H100."]}